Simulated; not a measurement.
{"material": "amorphous As₁₃Sb₁₀Se₇₇", "family": "chalcogenide glasses", "design": {"Ge": 0, "As": 13, "Sb": 10, "Si": 0, "Ga": 0, "chalcogens": {"Se": 100}}, "nominal_atomic_percent": {"As": 13, "Sb": 10, "Se": 77.0}, "method": "One small cell of this glass. Two learned potentials were used, both NEPs fitted to r²SCAN-D3. The second is the first, fitted further with 1,739 structures of Sb with S, Se or Te. The second quenched this cell from the melt, at the density of its own larger glasses. The first's quench, which is also among the runs, only gave the glass's own record its density. r²SCAN-D3 in the DFT code relaxed the atoms without spin, with the volume held, and HSE06 was run on the result. A gap lies between a cell's highest filled and lowest empty levels at Γ. The gap without tail states leaves about four orbitals per hundred atoms out of each band. The formation energy is from the elements' crystals, with no correction. The quench is many orders of magnitude faster than any real melt's, and the glass has no hydrogen or pores, so a deposited film may be denser or lighter. This composition may crystallise or unmix when it is really melted. The potentials' structures are approximate, which can leave the gaps a little too narrow, and the second's haven't been compared with measurements. No glass with Sb and without Ge was compared with measurements.", "check_against_measurements": "None of these values has been checked against measurements.", "atoms_in_the_cell": {"As": 11, "Sb": 7, "Se": 61}, "shows_crystalline_order": false, "formation_energy_ev_per_atom": 0.005, "r2scan_gap_ev": null, "r2scan_gap_without_tail_states_ev": 1.451, "hse06_gap_ev": null, "hse06_gap_without_tail_states_ev": 1.981, "relaxation": {"converged": true, "largest_force_left_ev_per_angstrom": 0.034}, "structure_from_the_learned_potential": {"cubic_cell_side_angstrom": 13.449, "positions_angstrom": {"As": [[7.972, 6.901, 7.608], [2.666, 3.184, 5.451], [7.922, 7.59, 11.282], [0.111, 6.849, 12.738], [9.524, 11.858, 5.845], [6.798, 3.155, 2.637], [8.203, 9.598, 9.87], [5.739, 13.241, 8.688], [3.557, 10.172, 2.482], [9.673, 0.461, 0.255], [6.143, 13.404, 5.311]], "Sb": [[2.665, 3.123, 9.932], [7.017, 3.057, 9.966], [10.141, 4.18, 1.107], [12.407, 10.631, 7.771], [1.739, 10.392, 11.326], [0.137, 0.553, 8.899], [9.991, 10.533, 1.495]], "Se": [[3.494, 7.365, 0.929], [1.594, 7.558, 5.252], [9.172, 1.543, 10.084], [9.364, 12.883, 2.397], [5.261, 6.029, 1.797], [9.131, 2.986, 3.242], [10.058, 11.77, 12.428], [13.115, 11.638, 10.111], [13.353, 6.482, 1.739], [8.731, 5.961, 9.701], [4.727, 12.221, 13.145], [11.791, 1.251, 5.463], [2.941, 2.707, 2.006], [12.184, 3.583, 9.176], [5.434, 1.088, 10.677], [12.383, 3.456, 4.881], [9.992, 8.056, 12.486], [0.577, 3.888, 6.505], [2.915, 6.983, 10.784], [2.557, 12.86, 0.43], [12.302, 2.723, 1.526], [2.217, 9.735, 5.856], [12.548, 11.403, 4.233], [7.231, 7.222, 1.377], [5.671, 7.379, 8.178], [5.605, 1.098, 3.241], [3.585, 11.995, 8.66], [2.101, 13.181, 7.303], [12.691, 7.837, 5.393], [8.083, 7.574, 3.562], [0.593, 4.787, 10.059], [5.326, 1.488, 7.028], [1.938, 8.615, 9.426], [11.309, 6.147, 11.988], [4.303, 9.987, 4.775], [2.507, 4.511, 3.46], [10.738, 3.045, 10.987], [8.415, 0.57, 5.803], [12.185, 6.782, 7.443], [3.619, 4.005, 12.212], [7.748, 10.224, 6.187], [11.358, 8.497, 8.832], [4.31, 8.19, 12.343], [2.61, 12.388, 2.706], [6.76, 2.247, 0.361], [5.618, 10.948, 1.47], [12.551, 10.717, 1.98], [7.657, 4.684, 6.68], [11.107, 6.334, 2.344], [12.078, 0.838, 0.184], [10.267, 12.067, 8.109], [7.237, 4.076, 12.391], [7.827, 11.215, 11.639], [13.251, 9.235, 12.668], [13.434, 0.134, 4.182], [1.799, 3.547, 0.118], [3.928, 4.753, 6.794], [1.469, 1.111, 11.019], [5.882, 9.513, 9.211], [7.365, 9.803, 3.88], [5.763, 5.059, 5.34]]}}, "structure_relaxed_by_dft": {"cubic_cell_side_angstrom": 13.449, "positions_angstrom": {"As": [[8.192, 6.921, 7.608], [2.98, 3.01, 5.596], [8.334, 8.12, 11.387], [0.292, 7.095, 12.824], [9.554, 11.964, 5.535], [6.703, 3.295, 2.393], [7.938, 9.976, 9.767], [5.888, 13.15, 8.918], [3.202, 10.187, 2.671], [9.88, 0.774, 0.547], [6.182, 0.14, 5.388]], "Sb": [[2.442, 2.99, 10.191], [6.767, 3.138, 9.97], [10.234, 4.404, 1.007], [12.675, 10.556, 7.517], [1.923, 10.201, 11.037], [0.245, 0.281, 9.003], [9.815, 10.788, 1.242]], "Se": [[3.517, 7.607, 0.532], [1.832, 7.045, 5.844], [8.955, 1.594, 9.524], [8.937, 12.935, 2.376], [5.108, 6.112, 1.35], [9.048, 3.155, 3.007], [10.477, 12.287, 12.668], [13.03, 11.351, 10.066], [13.26, 6.66, 1.756], [8.515, 6.2, 9.909], [4.161, 11.865, 13.174], [11.739, 1.377, 5.709], [2.699, 2.574, 2.112], [11.986, 3.48, 9.38], [5.185, 1.171, 10.689], [12.858, 3.328, 5.175], [10.632, 8.893, 11.718], [0.989, 3.557, 6.95], [3.053, 6.888, 9.956], [2.216, 12.945, 0.903], [12.377, 3.243, 1.953], [2.521, 9.278, 6.198], [12.671, 11.187, 4.346], [7.291, 7.114, 1.437], [5.864, 7.53, 7.363], [5.656, 1.265, 3.292], [3.854, 11.793, 8.591], [2.212, 12.977, 7.407], [13.035, 7.058, 5.158], [7.902, 7.557, 3.626], [0.214, 4.457, 10.636], [5.375, 1.481, 7.218], [1.105, 8.212, 9.548], [11.587, 6.733, 11.788], [4.321, 9.597, 4.723], [2.846, 4.431, 3.654], [10.644, 2.197, 10.971], [8.415, 0.601, 6.056], [11.987, 6.683, 7.242], [3.447, 3.999, 12.31], [7.696, 10.43, 5.974], [10.902, 8.722, 7.687], [4.168, 8.08, 11.643], [2.745, 12.535, 3.112], [6.618, 2.072, 0.316], [5.249, 10.89, 1.529], [12.339, 10.933, 2.036], [7.954, 4.654, 6.706], [10.954, 6.742, 2.076], [12.231, 1.078, 0.984], [10.565, 12.097, 7.735], [7.266, 3.922, 12.392], [6.776, 11.355, 11.229], [0.573, 9.461, 13.145], [13.424, 13.358, 4.769], [1.586, 3.571, 0.337], [4.155, 4.721, 6.857], [1.512, 0.772, 11.169], [5.758, 9.169, 9.111], [7.449, 9.942, 3.704], [6.029, 4.94, 5.42]]}}, "notes_on_the_results": {"why_null": "Values of r2scan_gap_ev and hse06_gap_ev that aren't known to be sound are left out."}, "run_times": ["the first learned potential's quench at 0.5 K/ps in LAMMPS, 4 melts to a run, 4 runs (400 atoms): 5,367 to 6,836 s each on 4 vCPUs (AMD EPYC).", "the second learned potential's quench at 0.5 K/ps in LAMMPS, 16 melts to a run: 6,352 s on 16 vCPUs (AMD EPYC).", "the second learned potential's quench of small cells in LAMMPS, 6 cells to a run: 90 s on 8 vCPUs (Intel Xeon).", "r²SCAN-D3 relaxation of the atoms in the DFT code, 6 cells to a run: 436 s on 16 vCPUs (AMD EPYC).", "HSE06 single point, 6 cells to a run: 143 s on 16 vCPUs (AMD EPYC).", "r²SCAN-D3 single point, 6 cells to a run: 176 s on 16 vCPUs (Intel Xeon)."]}